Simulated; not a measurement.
{"formula": "Zr5Al11", "space_group": "P4mm", "property": "orbital make-up of the electronic states", "method": {"name": "r²SCAN, with Löwdin's projections of the states", "program": "our DFT code", "known_error": "In our tests on 61 crystals, our DFT code and VASP agreed within 0.05 eV on a centre and 1 point on a share nine times in ten, but another choice of orbitals often changes a share by 10 to 60% of itself, and typically moves a centre by 0.1 eV, or by 0.3 for an early metal's d and 0.7 for a metal's p."}, "notes": ["Our DFT code projects the states on free atoms' orbitals, made orthogonal by Löwdin's method, and our own script averages over energy, so counts and shares are approximate.", "A shell's centre is the mean energy of the middle 80% of its filled states, over all its element's atoms, and its marks are the means around their 10% and 90% points. Its count includes its share of the bonds, so a formally empty shell has one too.", "Energies are from the Fermi level, and states are counted down to −17 eV. A shell may have gaps between its marks, so its centre is a mean and needn't be a level. Weight in a distant band can pull a mark far out, and the centre too.", "Densities of states are of both spins, and are converged to about 5%, except beside narrow peaks and in dips. Those at the Fermi level are averaged over about 0.1 eV, so beside a steep edge they take in its tail.", "The rest of the states lies in shells that aren't named, such as most elements' outer s, or in no orbital, as between the atoms. Most metals' empty p shells aren't projected on, so their neighbours' counts and shares take in part of that weight."], "structure": {"cell": {"a": 4.07, "c": 17.134}, "sites": [["Zr", "1a", 0, 0, 0], ["Zr", "1a", 0, 0, 0.2371], ["Zr", "1a", 0, 0, 0.4791], ["Zr", "1b", 0.5, 0.5, 0.4977], ["Zr", "1b", 0.5, 0.5, 0.7379], ["Al", "1a", 0, 0, 0.7424], ["Al", "1b", 0.5, 0.5, 0.2393], ["Al", "1b", 0.5, 0.5, 0.9902], ["Al", "2c", 0.5, 0, 0.1167], ["Al", "2c", 0.5, 0, 0.3613], ["Al", "2c", 0.5, 0, 0.6169], ["Al", "2c", 0.5, 0, 0.8679]], "relaxed_in": "r²SCAN", "starting_structure": "a guess, made by putting other elements into another crystal's structure, and relaxing or resizing it with learned potentials"}, "values": {"filled_shells": {"Zr 4d": {"electrons_per_atom": 3.4, "centre_eV": -2.16, "lower_mark_eV": -5.2, "upper_mark_eV": -0.5}, "Al 3p": {"electrons_per_atom": 2.1, "centre_eV": -3.48, "lower_mark_eV": -7.4, "upper_mark_eV": -1.1}}, "states_at_the_fermi_level_per_eV_per_atom": 0.32, "mean_states_per_eV_per_atom_in_ranges_from_the_fermi_level": {"−1.5 to 0 eV": 0.46, "−0.3 to 0 eV": 0.34, "0 to 0.3 eV": 0.33, "0 to 1.5 eV": 0.42}, "shares_at_the_fermi_level_percent": {"Zr 4d": 62, "Al 3p": 27, "the rest": 11}, "states_at_the_fermi_level_per_eV_per_atom_of_its_element": {"Zr 4d": 0.63, "Al 3p": 0.12}}, "ground_state": {"method": "r²SCAN", "program": "our DFT code", "energy_above_hull_meV_per_atom": 81, "magnetic_order": "none"}, "notes_on_the_results": {"notes": ["Within 1.5 eV of the Fermi level the density of states, per eV and atom and averaged over about 0.1 eV, is highest (0.64) at +1.45 eV. Within 1.5 eV of the Fermi level it is lowest (0.30) at +0.30 eV."]}, "run_times": {"this_property": ["Our DFT code, r²SCAN single point with density of states (16 atoms, 243 k-points, 1,024-point k-mesh for the density of states): 38 s on 16 vCPUs (Intel Xeon)."]}}